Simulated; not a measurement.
{"formula": "Fr2InGaCl6", "space_group": "Fm-3m", "property": "Bader charges", "method": {"name": "r²SCAN+rVV10, with Bader's analysis of the density", "program": "our DFT code", "known_error": "In our tests on over 100 crystals, our DFT code's and VASP's mean charges of an element differed by 0.01 e in the median, and by about 0.3 e at most, in perchlorates, where our DFT code's match a calculation with all the electrons."}, "notes": ["A Bader charge is not an oxidation state: in a salt it's usually smaller, and in an alloy it also counts how the atoms share the space.", "Our own script averages the atoms' charges, and gives any maximum of the density on a bond between two like atoms of a non-metal or metalloid to those atoms.", "The values leave out spin–orbit coupling.", "The remaining notes are on the crystal's structure and ground state.", "Nearly all the compounds of Fr from which the hull is built are copies of like elements' compounds, so a missing competing phase is likelier than usual.", "The gap of a halide in r²SCAN+rVV10 is typically 25 to 35% too narrow, by our tests."], "values": {"mean_charges_e": {"Fr": 0.89, "In": 1.7, "Ga": 0.81, "Cl": -0.72}, "mean_basin_volumes_Å3": {"Fr": 42.5, "In": 13.7, "Ga": 19.9, "Cl": 31.6}}, "structure": {"cell": {"a": 10.719}, "sites": [["Fr", "8c", 0.25, 0.25, 0.25], ["In", "4a", 0, 0, 0], ["Ga", "4b", 0.5, 0.5, 0.5], ["Cl", "24e", 0.2362, 0, 0]], "relaxed_in": "r²SCAN+rVV10", "starting_structure": "a guess, made by putting other elements into another crystal's structure, with its cell estimated from like compounds, by learned potentials and a fit to DFT's volumes"}, "ground_state": {"method": "r²SCAN+rVV10", "program": "our DFT code", "energy_above_hull_meV_per_atom": 40, "magnetic_order": "none"}, "run_times": {"this_property": ["Our DFT code, r²SCAN+rVV10 single point with Bader charges (10 atoms, 5×5×5 k-mesh): 37 s on 4 vCPUs (Intel Xeon)."]}}